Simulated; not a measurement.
{"property": "segregation of a dopant, solute or vacancy to a planar fault", "host": "InP", "host_structure": "zinc-blende", "fault": "coherent twin boundary on (1 1 1)", "guest": "interstitial He, neutral", "series": ["Interstitials at the coherent twin boundary on (1 1 1) in zinc-blende InP"], "definition": "A segregation energy is that of the cell with the guest at a site, less that with it at the reference, 7.3 Å from the fault's middle. A negative one means that the fault binds the guest. The twin is a rotated one, which keeps the crystal's polarity. The record is for this charge alone, which needn't be the stable one.", "method": "r²SCAN in VASP 6.6.1, with plane waves and PAW, in a fixed periodic cell of 240 sites, in which the faults lie 17 Å apart and the guest 14.6 Å from its images. The learned potential PET-MAD, which knows no charge, relaxed 25 starts, in the empty spheres and bonds near the fault and far from it. r²SCAN relaxed every atom from 8 starts, among them the potential's lowest forms, shaken and without symmetry. It took the PAW files P, In and He, and our own optimiser moved the atoms. Any Bader charges are critic2's, on VASP's grid, and any moments are within the PAW spheres. The plane waves had a cutoff of 520 eV, with Gaussian smearing of 0.01 eV, and energies are taken to zero width. The k-mesh was 2×2×1, shifted off Γ. Each final structure was run with and without spin, unless it had closed shells and a gap of over 0.4 eV, and the lower state kept. HSE06 and PBEsol repeated the main sites as single points on r²SCAN's structures, at 520 and 520 eV. The structures were scaled by 0.998 for PBEsol, which brings the pure host to that functional's own volume. HSE06 began from r²SCAN's spin, at the one k-point (¼, ¼, ¼) and with a coarser grid for the orbitals, and its energies add r²SCAN's change from those to its own mesh and grid. There is no spin–orbit coupling, and no vibration or temperature. Neighbours are listed out to 3.14 Å, or to 1.22 times the nearest one's distance if that is more. The clean fault's and the perfect crystal's values are from smaller cells, with their own meshes and cutoffs.", "known_errors": "No segregation energy has been checked against a measurement. Wider or longer cells moved ten guests' energies by 0.003 eV (3%) on average, and at most by 0.019. A search with about three times the starts, and harder shakes, changed one of 32 cases drawn at random by over 0.01 eV: an interstitial H, by 0.08. None of those guests had a lone pair. Any checks and tests that are quoted were made in another program, our DFT code, on like cells. On 33 cases in semiconductors, the two programs' segregation energies differed on average by 0.005 eV (2%) in r²SCAN and 0.004 (2%) in HSE06, and at most by 0.04 of 1.5 eV.", "segregation_energy_on_the_lowest_site_found_in_the_fault's_own_layers_eV": {"r2SCAN": -0.171, "HSE06": -0.19, "PBEsol": -0.168}, "agreement": "The methods agree on the sign. They span 0.022, or 12% of their mean size.", "sites": [{"height_ang": -0.1, "segregation_energy_eV": {"r2SCAN": -0.171, "HSE06": -0.19, "PBEsol": -0.168}, "r2SCAN": {"neighbours_ang": "3 In at 2.746, 3 P at 2.824, 3 P at 3.169, 3 In at 3.301", "bader_charge_e": -0.1, "gap_on_a_mesh_that_misses_the_band_edges_eV": 1.75}}, {"height_ang": 3.01, "segregation_energy_eV": {"r2SCAN": 0.004}, "r2SCAN": {"neighbours_ang": "1 In at 2.623, 3 In at 2.629, 3 P at 2.970, 3 P at 2.974", "bader_charge_e": -0.1, "gap_on_a_mesh_that_misses_the_band_edges_eV": 1.75}}, {"height_ang": 6.44, "segregation_energy_eV": {"r2SCAN": 0.0}, "r2SCAN": {"neighbours_ang": "4 In at 2.627, 6 P at 2.973", "bader_charge_e": -0.1, "gap_on_a_mesh_that_misses_the_band_edges_eV": 1.75}}, {"height_ang": -6.44, "segregation_energy_eV": {"r2SCAN": 0.095}, "r2SCAN": {"neighbours_ang": "4 P at 2.617, 6 In at 2.980", "bader_charge_e": -0.1, "gap_on_a_mesh_that_misses_the_band_edges_eV": 1.74}}, {"height_ang": -7.3, "role": "the reference", "stands_at_eV": 0.0, "r2SCAN": {"neighbours_ang": "4 In at 2.626, 4 P at 2.972, 2 P at 2.976", "bader_charge_e": -0.1, "gap_on_a_mesh_that_misses_the_band_edges_eV": 1.75}}, {"height_ang": 7.3, "segregation_energy_eV": {"r2SCAN": 0.094}, "r2SCAN": {"neighbours_ang": "4 P at 2.617, 4 In at 2.978, 2 In at 2.982", "bader_charge_e": -0.1, "gap_on_a_mesh_that_misses_the_band_edges_eV": 1.74}}], "relaxation_volume_at_the_reference_from_the_cell's_pressure_r2SCAN_ang3": 3.1, "clean_fault_r2SCAN": {"energy_mJ_per_m2": 8.3, "expansion_along_the_normal_ang": 0.007, "volume_for_each_site_ang3": 26.29}, "perfect_crystal_r2SCAN": {"space_group": "F-43m (216)", "unstrained_cell_to_which_the_indices_refer": {"a_ang": 5.946, "b_ang": 5.946, "c_ang": 5.946, "alpha": 90.0, "beta": 90.0, "gamma": 90.0}, "bulk_modulus_at_fixed_shape_and_sites_GPa": 70, "unstrained_gap_on_its_own_denser_mesh_eV": 0.94}, "structures_r2SCAN": {"about": "The atoms are those nearest the guest, in Å from it, with z along the fault's normal.", "cell_ang": [[12.614, -7.283, 0.0], [0.0, 14.566, 0.0], [0.0, 0.0, 34.347]], "at_a_height_of_-0.1_ang": ["He 0.000 0.000 0.000", "In 2.138 1.234 -1.200", "In -0.001 -2.470 -1.200", "In -2.141 1.235 -1.201", "P 2.126 1.227 1.393", "P -0.002 -2.457 1.393", "P -2.129 1.228 1.393", "P -0.002 2.420 -2.044", "P 2.096 -1.211 -2.045", "P -2.099 -1.211 -2.044", "In 2.098 -1.214 2.239", "In -0.002 2.425 2.238", "In -2.103 -1.214 2.238"], "at_the_reference": ["He 0.000 0.000 0.000", "In 0.001 -2.474 -0.876", "In -2.143 1.240 -0.874", "In 0.000 0.004 2.627", "In 2.145 1.241 -0.874", "P -2.101 -1.211 -1.716", "P 0.001 -2.424 1.717", "P 2.103 -1.211 -1.716", "P 0.000 2.430 -1.716", "P -2.103 1.218 1.718", "P 2.103 1.218 1.719"]}, "run_times": ["r²SCAN relaxation of the perfect crystal, in VASP (2 atoms): 128 s on 16 vCPUs (AMD EPYC).", "r²SCAN relaxation of a fault, with single points of it and of the perfect crystal, in VASP (20 atoms): 197 s on 32 vCPUs (AMD EPYC).", "a search of a guest's sites and forms on the learned potential PET-MAD (240 atoms): 180 s on 16 vCPUs (AMD EPYC).", "r²SCAN runs of the wide cell without a guest, in VASP, 2 runs (240 atoms): 1,881 to 3,933 s each on 32 vCPUs (AMD EPYC).", "r²SCAN relaxation and single point of a guest at one site, in VASP, 8 runs (241 atoms): 7,702 to 20,227 s each on 32 vCPUs (AMD EPYC).", "HSE06 single points on r²SCAN's structures, in VASP, 2 runs (241 atoms): 11,289 to 12,198 s each on 32 vCPUs (AMD EPYC).", "PBEsol search for the perfect crystal's volume, in VASP (2 atoms): 20 s on 16 vCPUs (AMD EPYC).", "PBEsol single points on r²SCAN's structures, in VASP, 2 runs (241 atoms): 795 to 903 s each on 32 vCPUs (AMD EPYC, Intel Xeon)."]}